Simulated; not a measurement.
{"series": "Adsorption of O2 on NHx-ended silicon nitride", "what_changes": "its form and face", "about": "These values are gathered from the members' own records, and the series may have further members that aren't given here. A pair of members is compared in the methods that have both. The methods disagree on it if two put it in opposite orders, each by more than any stated margin, and it's otherwise too close to tell if one is within that margin. Signs are counted likewise. A percentage is null where the mean size is within the margin. Agreement between methods doesn't show that they're right.", "quantities": [{"quantity": "adsorption energy, in eV", "methods_and_checks": ["Plane-wave PAW DFT, with one adsorbate in a periodic slab's cell. A learned potential proposed the poses, r²SCAN+rVV10 relaxed the best, and the other functionals took its lowest structure, which they relaxed again on metals and left as it was elsewhere, so another form may be lower in them. Each value is for the lowest structure found in which the adsorbate stays whole, counted from the clean slab and the free adsorbate, and is negative for binding. A member that reacted in every start, or in effect in its lowest structure, is missing. Reactions weren't searched for and no barrier was calculated, so a member with no remark on a lower product may be only metastable too. Members can also differ in their cell, as each one's coverage shows, and unlike surfaces in their slab's thickness and in how fully they're ended."], "members": [{"member": "β-Si₃N₄(0001) with 6.0 NH₂ and 6.0 NH per nm²", "note": "0.7 per nm²; no bond to the surface; its class is unchecked against measurements", "r²SCAN+rVV10": -0.13, "rev-vdW-DF2": -0.1, "RPBE-D3": -0.1, "HSE06-D3": -0.1, "ωB97M-V": -0.12}, {"member": "β-Si₃N₄(10-10) with 4.5 NH₂ and 4.5 NH per nm²", "note": "0.8 per nm²; no bond to the surface; the search also met a lower product of a reaction, at -0.24 eV in r²SCAN+rVV10; its class is unchecked against measurements", "r²SCAN+rVV10": -0.17, "rev-vdW-DF2": -0.14, "RPBE-D3": -0.15, "HSE06-D3": -0.14, "ωB97M-V": -0.16}, {"member": "amorphous Si₃N₄ with 4.3 NH₂ and 4.3 NH per nm²", "note": "0.9 per nm²; no bond to the surface; counted from a metastable form of the clean slab; the search also met a lower product of a reaction, at -0.33 eV in r²SCAN+rVV10; its class is unchecked against measurements", "r²SCAN+rVV10": -0.18, "rev-vdW-DF2": -0.16, "RPBE-D3": -0.15, "HSE06-D3": -0.15, "ωB97M-V": -0.17}], "agreement": {"margin": 0.05, "all methods": {"on_each_member's_sign": {"agree": 3, "disagree": 0}, "on_each_pair's_order": {"agree": 0, "disagree": 0, "too_close_to_tell": 3}}, "rev-vdW-DF2 against r²SCAN+rVV10": {"on_each_member's_sign": {"agree": 3, "disagree": 0}, "on_each_pair's_order": {"agree": 0, "disagree": 0, "too_close_to_tell": 3}, "mean_difference": 0.0267, "mean_absolute_difference_as_percent_of_the_mean_size": 16.7, "mean_absolute_difference_in_changes_between_members_as_percent_of_their_mean_size": null}, "RPBE-D3 against r²SCAN+rVV10": {"on_each_member's_sign": {"agree": 3, "disagree": 0}, "on_each_pair's_order": {"agree": 0, "disagree": 0, "too_close_to_tell": 3}, "mean_difference": 0.0267, "mean_absolute_difference_as_percent_of_the_mean_size": 16.7, "mean_absolute_difference_in_changes_between_members_as_percent_of_their_mean_size": null}, "HSE06-D3 against r²SCAN+rVV10": {"on_each_member's_sign": {"agree": 3, "disagree": 0}, "on_each_pair's_order": {"agree": 0, "disagree": 0, "too_close_to_tell": 3}, "mean_difference": 0.03, "mean_absolute_difference_as_percent_of_the_mean_size": 18.8, "mean_absolute_difference_in_changes_between_members_as_percent_of_their_mean_size": null}, "ωB97M-V against r²SCAN+rVV10": {"on_each_member's_sign": {"agree": 3, "disagree": 0}, "on_each_pair's_order": {"agree": 0, "disagree": 0, "too_close_to_tell": 3}, "mean_difference": 0.01, "mean_absolute_difference_as_percent_of_the_mean_size": 6.2, "mean_absolute_difference_in_changes_between_members_as_percent_of_their_mean_size": null}}}]}